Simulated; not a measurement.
{"material": "I4/mcm V₅Si₃(110) on P-4m2 InGaP₂(100) [zincblende (110)]", "family": "metals on semiconductors and insulators", "design": {"substrate": "InGaP2", "film": "V5Si3", "fit": 1}, "method": "One abrupt interface between two stoichiometric slabs in vacuum, at 0 K, with the film strained to the substrate. Indices are on the axes of each space group's standard setting. Each crystal was relaxed beforehand in r²SCAN+rVV10 in VASP. The learned potential PET-MAD ranked its faces and endings, and with D3 chose the arrangement, and but for magnetic metals and some other magnets set the film's thinning and inner displacements and each slab's far face, which DFT holds as they are. r²SCAN+rVV10 in our DFT code (PAW, 480 eV, dipole correction) relaxed up to 6 Å on each side of the interface, and the same atoms of each slab alone, for up to three pairs of endings. The values are those of the pair with the highest work of separation less the cost of its two cuts, which is the potential's less what the bare slabs gain in DFT. Band edges are those of the unstrained bulk crystals in HSE06, plus any spin–orbit shift from r²SCAN in VASP, lined up by the atoms' potentials in each slab's middle, and followed to the interface along any field there.", "check_against_measurements": {"summary": "The barriers were compared with published measurements on 249 pairs, whatever face was measured and with a pair's two barriers related by its measured gap, and were 0.45 eV off for electrons and 0.53 for holes (root mean square), with the largest misses on wide gaps. Their differences between two substrates under one metal beat predicting none, though for electrons only narrowly without the gaps of over 5 eV, but those between two metals on one substrate didn't: they were 0.44 eV off against 0.38, though 70% of those measured at 0.2 eV or more had the right sign. The works were compared with those of 62 pairs, mostly from liquid drops on ceramics or glass and then raised by 28% (the median by which the solid metals' calculated surface energies exceed their liquids' measured surface tensions), and were 0.76 J/m² too high on average, most of all on nitrides, SiC and diamond, and their differences were worse than predicting none (1.04 against 0.54 J/m²). The dipole is unchecked. Where two metals' barriers were calculated to differ by 0.65 eV or more, the measured difference was typically a third of that, so a ranking of metals is the calculation's, and may not hold in real contacts. The 25 electron barriers that were calculated at 0.6 eV or less, with 1.5 eV or more for holes, were 0.5 eV too low on average. About a fifth of the library was added after this comparison: most of its magnets, ordered alloys and semimetals, every crystal of over 24 atoms, and those with Pr, Nd or a noble gas. Eleven electron barriers with those metals, seven of them Cr's, were then 0.77 eV off, or 0.43 without Cr on BN, which was 2.2 eV too low. Three more were stopped unfinished.", "properties": {"electron barrier": {"bar": "missed, with an error in a change of substrate of 0.63 eV, against a bar of 0.40 and 1.31 for predicting no change", "least_change_taken_as_resolved": "0.65 eV"}, "hole barrier": {"bar": "missed, with an error in a change of substrate of 0.80 eV, against a bar of 0.40 and 1.71 for predicting no change", "least_change_taken_as_resolved": "0.8 eV"}}, "failed": {"a barrier's change between two metals on one substrate": "an error of 0.44 eV, against a bar of 0.40 and 0.38 for predicting no change", "work of separation": "an error in a change of 1.04 J/m², against a bar of 0.45 and 0.54 for predicting no change"}}, "known_limit": "Against measurements of liquid metals on crystals with a gap, this method's works of separation did worse than predicting no change. They are those of ideal, clean faces, and can be many times the measured ones, above all on diamond, SiC and nitrides.", "warnings": ["Under this face, InGaP₂'s ordered cell has planes with unlike shares of In and Ga, where a random alloy's are alike. So its bare levels and the values belong to this ordering and ending, and needn't be the alloy's.", "InGaP₂ is a small ordered cell, which stands for a crystal whose mixed atoms are usually disordered. Its gap and band edges may differ from a random one's by a few tenths of an eV.", "Nothing tests how far the two crystals would react in time, or whether this interface could be grown. Other faces, endings or oxygen contents can give very different values."], "substrate": {"formula": "InGaP2", "space_group": "P-4m2", "lattice_lengths_A": [3.985, 3.985, 5.709], "face": "(100)", "cells_in_the_ending": 1, "outer_planes_before_relaxing": "GaP, InP at 2.0 Å", "on_the_relaxed_bare_face": "each element's outermost atom lies at a depth of 0.0 Å for P, 0.7 Å for Ga and 2.1 Å for In", "hse06_gap_eV": 1.78, "r2scan_rvv10_gap_without_spin_orbit_coupling_eV": 1.39, "spin_orbit_coupling_included": true, "bare_ionisation_energy_eV": 5.76, "bare_electron_affinity_eV": 3.98}, "film": {"formula": "V5Si3", "space_group": "I4/mcm", "lattice_lengths_A": [9.34, 9.34, 4.69], "face": "(110)", "cells_in_the_ending": 1, "outer_planes_before_relaxing": "V₂Si, V₂ at 1.0 Å, V₂Si₂ at 2.3 Å", "on_the_relaxed_bare_face": "each element's outermost atom lies at a depth of 0.0 Å for Si and 0.1 Å for V", "note": "The lattice lengths are the unstrained crystal's, and the bare levels the strained film's.", "bare_work_function_eV": 4.24}, "fit": "3 cells of V₅Si₃(110) on 4 of InGaP₂(100), with [1-11] along [011], in 91.0 Å² and 192 atoms; the film is strained by −0.4% and −1.7% in the plane and +0.7% along its normal", "values": {"electron_barrier_eV": 0.65, "hole_barrier_eV": 1.13, "work_of_separation_J_per_m2": 2.77, "shortest_distance_across_A": 2.35, "interface_dipole_eV": -0.38}, "standard_errors": {"work_of_separation_J_per_m2": 0.03, "electron_barrier_eV": 0.04, "hole_barrier_eV": 0.04, "interface_dipole_eV": 0.13, "shortest_distance_across_A": 0.01}, "definitions": {"electron_barrier_eV": "The substrate's conduction edge less the Fermi level.", "hole_barrier_eV": "The Fermi level less the substrate's valence edge.", "work_of_separation_J_per_m2": "The energy to part the interface into two relaxed slabs, with the film still strained.", "shortest_distance_across_A": "The shortest distance between an atom of the substrate and one of the film.", "interface_dipole_eV": "How far joining raises the film's levels against the substrate's, from where a common vacuum level puts them.", "standard_errors": "Rough allowances for tied endings, a field in a slab, charge in r²SCAN's bands or a semimetal's gap on the k-mesh. They aren't statistical, and leave out the method's own error."}, "search": ["the learned potential PET-MAD, with D3's dispersion, relaxed 48 placings of 6 pairs of endings, and has a work of separation of 2.85 J/m² for this one", "InGaP₂ ends, before relaxing and in one cell of its face, in GaP, InP at 2.0 Å", "V₅Si₃ ends, before relaxing and in one cell of its face, in V₂Si, V₂ at 1.0 Å, V₂Si₂ at 2.3 Å", "InGaP₂'s indices are on its ordered cell's axes, and its (100) is the (110) face of its parent zincblende"], "other_endings": ["in the same DFT with InGaP₂ ending in InP, GaP at 2.0 Å, which ranks 0.06 J/m² behind: electron barrier 0.73 eV, hole barrier 1.05 eV, dipole −0.12 eV and work of separation 2.72 J/m², with a bare ionisation energy of 5.41 eV for InGaP₂ and V–P nearest across (its joined cell's furthest atom, of In, moved 1.20 Å; less sure, for the start of a reaction or of mixing)", "in the same DFT with V₅Si₃ ending in Si, V₂Si at 1.0 Å, V₂ at 2.0 Å (the cut goes through a plane of Si₂, and leaves it partly filled, with Si), which ranks 0.87 J/m² behind: electron barrier 0.92 eV, hole barrier 0.86 eV, dipole −0.06 eV and work of separation 1.99 J/m², with a bare work function of 4.84 eV for V₅Si₃ and Si–P nearest across (its joined cell's furthest atom, of P, moved 1.56 Å; less sure, for a rearranged joined cell and the start of a reaction or of mixing)", "another pair of endings ties with the first, in this ranking or in the potential's alone, so its values could have come first"], "bonding": "shortest distance across 2.35 Å (V–P, the film's atom first); contacts within 1.17 times their covalent radii and 0.7 Å of both atoms' shortest: V–P 13.2 per nm² at 2.35–2.53 Å, Si–P 2.2 per nm² at 2.37–2.39 Å, Si–Ga 2.2 per nm² at 2.43–2.53 Å, V–Ga 13.2 per nm² at 2.51–2.98 Å", "structure": {"cell_A": [[3.985, 5.709, 0.0], [-11.954, 5.709, 0.0], [0.0, 0.0, 50.4]], "symbols": "In P Ga P In P Ga P In P Ga P In P Ga P In P Ga P In P Ga P In P Ga P In P Ga P In P Ga P In P Ga P In P Ga P In P Ga P In P Ga P In P Ga P In P Ga P In P Ga P In P Ga P In P Ga P In P Ga P In P Ga P In P Ga P In P Ga P In P Ga P In P Ga P Si Si V V Si V V V V Si Si V V Si V V Si Si V V Si V V V V Si Si V V Si V V Si Si V V Si V V V V Si Si V V Si V V Si Si V V Si V V V V Si Si V V Si V V Si Si V V Si V V V V Si Si V V Si V V Si Si V V Si V V V V Si Si V V Si V V", "substrate_atoms": 96, "positions_from_the_learned_potential_A": [[-7.98, 5.31, 7.8], [-5.98, 9.66, 7.23], [-5.98, 8.55, 9.34], [-7.97, 7.24, 9.37], [-7.97, 5.7, 11.4], [-5.98, 9.84, 11.37], [-5.98, 8.56, 13.37], [-7.97, 7.26, 13.37], [-7.97, 5.71, 15.37], [-5.98, 9.87, 15.37], [-5.98, 8.56, 17.36], [-7.97, 7.26, 17.36], [-7.97, 5.71, 19.35], [-5.98, 9.87, 19.35], [-5.98, 8.56, 21.34], [-7.97, 7.26, 21.34], [-7.97, 5.71, 23.33], [-5.98, 9.87, 23.33], [-5.95, 8.58, 25.36], [-7.95, 7.29, 25.29], [-8.0, 5.73, 27.25], [-5.95, 9.83, 27.43], [-5.48, 9.21, 29.7], [-8.32, 7.37, 29.17], [-3.99, 5.31, 7.8], [-5.98, 3.95, 7.23], [-1.99, 8.55, 9.34], [-3.98, 7.24, 9.37], [-3.98, 5.7, 11.4], [-5.98, 4.13, 11.37], [-1.99, 8.56, 13.37], [-3.98, 7.26, 13.37], [-3.98, 5.71, 15.37], [-5.98, 4.16, 15.37], [-1.99, 8.56, 17.36], [-3.98, 7.26, 17.36], [-3.98, 5.71, 19.35], [-5.98, 4.16, 19.35], [-1.99, 8.56, 21.34], [-3.98, 7.26, 21.34], [-3.98, 5.71, 23.33], [-5.98, 4.16, 23.33], [-1.99, 8.56, 25.23], [-3.96, 7.26, 25.42], [-3.91, 5.87, 27.57], [-5.9, 4.34, 27.04], [-5.75, 3.09, 28.92], [-4.0, 7.05, 29.96], [-7.98, 11.01, 7.8], [1.99, 3.95, 7.23], [-9.96, 8.55, 9.34], [0.0, 1.53, 9.37], [-7.97, 11.41, 11.4], [1.99, 4.13, 11.37], [1.99, 2.85, 13.37], [-0.0, 1.55, 13.37], [0.0, 0.0, 15.37], [1.99, 4.16, 15.37], [1.99, 2.85, 17.36], [-0.0, 1.55, 17.36], [0.0, 0.0, 19.35], [1.99, 4.16, 19.35], [1.99, 2.85, 21.34], [-0.0, 1.55, 21.34], [0.0, 0.0, 23.33], [1.99, 4.16, 23.33], [-9.98, 8.5, 25.25], [-0.02, 1.48, 25.43], [-7.98, 11.39, 27.53], [1.95, 4.15, 27.17], [1.49, 2.99, 29.1], [-0.18, 1.15, 29.85], [-0.01, 5.31, 7.8], [-2.0, 3.95, 7.23], [-1.99, 2.84, 9.34], [0.0, 7.24, 9.37], [0.0, 5.7, 11.4], [-1.99, 4.13, 11.37], [-1.99, 2.85, 13.37], [-0.0, 7.26, 13.37], [-0.0, 5.71, 15.37], [-1.99, 4.16, 15.37], [-1.99, 2.85, 17.36], [-0.0, 7.26, 17.36], [-0.0, 5.71, 19.35], [-1.99, 4.16, 19.35], [-1.99, 2.85, 21.34], [-0.0, 7.26, 21.34], [-0.0, 5.71, 23.33], [-1.99, 4.16, 23.33], [-2.0, 2.83, 25.33], [-0.02, 7.29, 25.27], [-0.08, 5.61, 27.09], [-2.05, 4.11, 27.37], [-1.81, 3.57, 29.67], [-0.03, 7.0, 29.16], [-4.11, 7.09, 43.16], [-5.44, 8.99, 43.17], [-6.37, 6.9, 42.11], [-8.5, 5.37, 42.11], [-6.11, 4.23, 42.16], [-3.99, 8.6, 41.16], [-4.24, 5.57, 41.16], [-5.46, 3.28, 39.86], [-6.75, 5.17, 39.86], [-5.66, 7.39, 39.83], [-9.21, 4.87, 39.83], [-4.23, 5.57, 38.49], [-3.99, 8.6, 38.5], [-6.1, 4.23, 37.63], [-8.49, 5.37, 37.53], [-6.37, 6.9, 37.53], [-5.44, 8.99, 36.51], [-4.11, 7.09, 36.52], [-5.05, 5.0, 35.53], [-7.16, 3.46, 35.52], [-7.45, 6.14, 35.41], [-9.32, 4.79, 34.54], [-5.58, 7.47, 34.55], [-6.8, 5.17, 33.21], [-5.44, 3.29, 33.27], [-4.37, 5.53, 33.22], [-3.9, 8.64, 33.22], [-5.59, 7.51, 31.79], [-9.35, 4.77, 31.94], [-7.43, 5.98, 30.89], [-7.14, 3.41, 30.98], [-5.01, 5.01, 30.95], [-10.75, 5.18, 43.16], [-0.13, 1.37, 43.17], [2.93, 4.99, 42.11], [0.8, 3.46, 42.11], [-8.76, 8.03, 42.16], [-10.63, 6.7, 41.16], [-6.9, 9.37, 41.16], [-8.11, 7.09, 39.86], [-9.41, 8.98, 39.86], [3.64, 5.49, 39.83], [0.09, 2.97, 39.83], [-6.89, 9.37, 38.49], [-10.63, 6.7, 38.5], [-8.76, 8.03, 37.63], [0.8, 3.46, 37.53], [2.93, 4.99, 37.53], [-0.13, 1.38, 36.51], [-10.75, 5.18, 36.52], [-7.7, 8.79, 35.53], [-9.83, 7.27, 35.52], [1.88, 4.22, 35.42], [0.0, 2.92, 34.54], [3.74, 5.55, 34.55], [-9.46, 8.97, 33.18], [-8.11, 7.04, 33.14], [-7.02, 9.24, 33.23], [-10.58, 6.81, 33.23], [3.84, 5.53, 31.85], [-0.03, 2.91, 31.71], [1.88, 4.4, 31.02], [-9.89, 7.04, 30.94], [-7.74, 8.72, 30.98], [-1.46, 3.28, 43.16], [-2.79, 5.18, 43.17], [-3.71, 3.09, 42.11], [-1.86, 7.27, 42.11], [0.53, 6.13, 42.16], [-1.33, 4.8, 41.16], [-1.58, 1.76, 41.16], [1.19, 5.19, 39.86], [-0.11, 7.07, 39.86], [-3.0, 3.58, 39.83], [-2.56, 6.78, 39.83], [-1.58, 1.76, 38.49], [-1.33, 4.8, 38.5], [0.54, 6.13, 37.63], [-1.85, 7.27, 37.53], [-3.71, 3.09, 37.53], [-2.78, 5.18, 36.51], [-1.45, 3.28, 36.52], [-2.37, 1.19, 35.51], [-0.51, 5.37, 35.54], [-4.76, 2.32, 35.43], [-2.65, 6.69, 34.55], [-2.9, 3.68, 34.55], [-0.1, 7.11, 33.23], [1.25, 5.2, 33.23], [-1.6, 1.69, 33.18], [-1.17, 4.88, 33.23], [-2.88, 3.71, 31.97], [-2.62, 6.63, 31.9], [-4.76, 2.42, 31.1], [-0.5, 5.51, 30.97], [-2.35, 1.28, 30.91]], "relaxed_positions_A": [[-7.98, 5.31, 7.8], [-5.98, 9.66, 7.23], [-5.98, 8.55, 9.34], [-7.97, 7.24, 9.37], [-7.97, 5.7, 11.4], [-5.98, 9.84, 11.37], [-5.98, 8.56, 13.37], [-7.97, 7.26, 13.37], [-7.97, 5.71, 15.37], [-5.98, 9.87, 15.37], [-5.98, 8.56, 17.36], [-7.97, 7.26, 17.36], [-7.97, 5.71, 19.35], [-5.98, 9.87, 19.35], [-5.98, 8.56, 21.34], [-7.97, 7.26, 21.34], [-7.97, 5.71, 23.33], [-5.98, 9.87, 23.33], [-5.96, 8.6, 25.37], [-7.96, 7.29, 25.29], [-8.0, 5.73, 27.26], [-5.94, 9.84, 27.44], [-5.52, 9.23, 29.74], [-8.28, 7.36, 29.19], [-3.99, 5.31, 7.8], [-5.98, 3.95, 7.23], [-1.99, 8.55, 9.34], [-3.98, 7.24, 9.37], [-3.98, 5.7, 11.4], [-5.98, 4.13, 11.37], [-1.99, 8.56, 13.37], [-3.98, 7.26, 13.37], [-3.98, 5.71, 15.37], [-5.98, 4.16, 15.37], [-1.99, 8.56, 17.36], [-3.98, 7.26, 17.36], [-3.98, 5.71, 19.35], [-5.98, 4.16, 19.35], [-1.99, 8.56, 21.34], [-3.98, 7.26, 21.34], [-3.98, 5.71, 23.33], [-5.98, 4.16, 23.33], [-2.0, 8.57, 25.24], [-3.97, 7.27, 25.4], [-3.91, 5.89, 27.56], [-5.9, 4.35, 27.04], [-5.81, 3.08, 28.94], [-3.97, 7.07, 29.94], [-7.98, 11.01, 7.8], [1.99, 3.95, 7.23], [-9.96, 8.55, 9.34], [0.0, 1.53, 9.37], [-7.97, 11.41, 11.4], [1.99, 4.13, 11.37], [1.99, 2.85, 13.37], [0.0, 1.55, 13.37], [0.0, 0.0, 15.37], [1.99, 4.16, 15.37], [1.99, 2.85, 17.36], [0.0, 1.55, 17.36], [0.0, 0.0, 19.35], [1.99, 4.16, 19.35], [1.99, 2.85, 21.34], [0.0, 1.55, 21.34], [0.0, 0.0, 23.33], [1.99, 4.16, 23.33], [-9.98, 8.5, 25.26], [-0.03, 1.49, 25.42], [-7.96, 11.39, 27.51], [1.95, 4.15, 27.19], [1.48, 2.97, 29.11], [-0.17, 1.14, 29.82], [-0.01, 5.31, 7.8], [-2.0, 3.95, 7.23], [-1.99, 2.84, 9.34], [0.0, 7.24, 9.37], [0.0, 5.7, 11.4], [-1.99, 4.13, 11.37], [-1.99, 2.85, 13.37], [0.0, 7.26, 13.37], [0.0, 5.71, 15.37], [-1.99, 4.16, 15.37], [-1.99, 2.85, 17.36], [0.0, 7.26, 17.36], [0.0, 5.71, 19.35], [-1.99, 4.16, 19.35], [-1.99, 2.85, 21.34], [0.0, 7.26, 21.34], [0.0, 5.71, 23.33], [-1.99, 4.16, 23.33], [-2.01, 2.84, 25.35], [-0.03, 7.28, 25.27], [-0.09, 5.59, 27.11], [-2.07, 4.11, 27.38], [-1.9, 3.53, 29.71], [-0.02, 7.02, 29.15], [-4.1, 7.08, 43.21], [-5.43, 8.98, 43.22], [-6.35, 6.89, 42.15], [-8.48, 5.36, 42.16], [-6.09, 4.22, 42.21], [-3.97, 8.59, 41.2], [-4.22, 5.56, 41.21], [-5.44, 3.28, 39.91], [-6.74, 5.16, 39.91], [-5.65, 7.38, 39.88], [-9.19, 4.86, 39.88], [-4.22, 5.56, 38.54], [-3.98, 8.59, 38.54], [-6.09, 4.22, 37.68], [-8.48, 5.36, 37.58], [-6.36, 6.89, 37.58], [-5.43, 8.98, 36.56], [-4.1, 7.08, 36.57], [-5.03, 5.0, 35.57], [-7.16, 3.46, 35.55], [-7.45, 6.14, 35.45], [-9.3, 4.77, 34.59], [-5.56, 7.44, 34.6], [-6.79, 5.16, 33.26], [-5.43, 3.28, 33.33], [-4.35, 5.52, 33.25], [-3.91, 8.62, 33.25], [-5.57, 7.49, 31.78], [-9.33, 4.79, 31.98], [-7.41, 5.98, 30.92], [-7.14, 3.43, 31.03], [-4.98, 4.99, 30.97], [-10.74, 5.17, 43.21], [-0.12, 1.36, 43.22], [2.94, 4.98, 42.15], [0.82, 3.45, 42.16], [-8.75, 8.03, 42.21], [-10.61, 6.69, 41.2], [-6.88, 9.36, 41.21], [-8.1, 7.08, 39.91], [-9.4, 8.97, 39.91], [3.65, 5.48, 39.88], [0.11, 2.96, 39.88], [-6.88, 9.36, 38.54], [-10.62, 6.69, 38.54], [-8.74, 8.02, 37.68], [0.82, 3.45, 37.58], [2.94, 4.98, 37.58], [-0.11, 1.37, 36.56], [-10.74, 5.17, 36.57], [-7.68, 8.78, 35.57], [-9.83, 7.28, 35.56], [1.89, 4.21, 35.46], [0.02, 2.91, 34.58], [3.74, 5.54, 34.59], [-9.44, 8.97, 33.23], [-8.1, 7.04, 33.19], [-6.99, 9.24, 33.27], [-10.57, 6.79, 33.26], [3.88, 5.53, 31.79], [-0.05, 2.88, 31.66], [1.9, 4.36, 31.06], [-9.89, 7.08, 30.96], [-7.72, 8.7, 31.03], [-1.44, 3.27, 43.21], [-2.77, 5.17, 43.22], [-3.7, 3.08, 42.15], [-1.84, 7.26, 42.16], [0.55, 6.12, 42.21], [-1.32, 4.79, 41.2], [-1.57, 1.75, 41.21], [1.2, 5.18, 39.91], [-0.1, 7.06, 39.91], [-2.99, 3.57, 39.88], [-2.55, 6.77, 39.88], [-1.56, 1.75, 38.54], [-1.32, 4.79, 38.54], [0.55, 6.12, 37.68], [-1.84, 7.26, 37.58], [-3.7, 3.08, 37.58], [-2.77, 5.17, 36.56], [-1.44, 3.27, 36.57], [-2.35, 1.17, 35.55], [-0.51, 5.35, 35.57], [-4.74, 2.31, 35.49], [-2.63, 6.68, 34.6], [-2.89, 3.67, 34.59], [-0.08, 7.1, 33.28], [1.26, 5.19, 33.26], [-1.58, 1.69, 33.22], [-1.16, 4.87, 33.24], [-2.91, 3.68, 32.04], [-2.62, 6.61, 31.9], [-4.77, 2.39, 31.14], [-0.47, 5.52, 30.97], [-2.37, 1.23, 30.97]], "largest_force_eV_per_A": 0.047}, "run_times": ["structure search with the learned potential PET-MAD and D3 (192 atoms): 506 s on 16 vCPUs (AMD EPYC).", "r²SCAN+rVV10 potentials and edges of a bulk crystal in our DFT code (4 atoms): 5 s on 16 vCPUs (AMD EPYC).", "HSE06 band edges of a bulk crystal in our DFT code (4 atoms): 8 s on 16 vCPUs (AMD EPYC).", "r²SCAN+rVV10 relaxation of a slab in our DFT code, 7 runs (96 to 192 atoms): 70 to 1,428 s each on 16 vCPUs (AMD EPYC, Intel Xeon).", "r²SCAN+rVV10 single point of a slab in our DFT code, 3 runs (192 atoms): 435 to 690 s each on 60 vCPUs (Intel Xeon).", "r²SCAN+rVV10 single point of a slab in our DFT code, 4 runs (96 atoms): 158 to 566 s each on 16 vCPUs (AMD EPYC, Intel Xeon)."]}